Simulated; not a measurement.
{"material": "One layer of H-MoTe₂ on one polar layer of α-In₂Se₃-type Ga₂Te₃, in both of its polarities", "series": ["One layer of a semiconductor on one of α-In₂Se₃-type Ga₂Te₃: the semiconductor, and with it the polar layer's strain changes", "One layer of H-MoTe₂ on one polar layer: the polar layer, and with it that layer's strain changes"], "method": "Plane-wave PAW DFT in VASP, with static nuclei and a dipole correction, for a free-standing stack. It's relaxed in r²SCAN+rVV10 at 480 eV and 6×6 k-points, and again in each of rev-vdW-DF2 and optB86b-vdW, on that method's own lattice. The cell has 2×2 of the semiconductor, on its own lattice, over √3×√3 of the polar layer, which is strained to fit it. Their lattices are 30° apart. HSE06-D3(BJ) gives single points on the r²SCAN+rVV10 structures, at 350 eV and 3×3 k-points. Levels are generalised Kohn–Sham ones, on the mesh and the lines of symmetry, or for HSE06 on its mesh and at the main method's edges and valleys. Spin–orbit coupling is left out unless it's named, and starts with spin were tried in r²SCAN+rVV10. Each layer's type of structure is assumed, and it may never have been made in that form. In each polarity, every registry in which the layers share a threefold axis was roughly relaxed in rev-vdW-DF2, with the semiconductor as it is and turned by 60°, and all methods take the lowest. No lower symmetry was tried. Where the gap is small in r²SCAN+rVV10, rev-vdW-DF2 and optB86b-vdW, the levels, the step and any moved electrons are from a single point with a smearing of 0.01 eV, in place of 0.05. Where a gap is closed, or so small that the smearing lets charge cross it, those k-points are too few. So unless a doubt says otherwise, the levels there, and any step and moved electrons, are from single points with 18×18 k-points and a smearing of 0.01 eV. Without spin–orbit coupling, so are the other polarity's step and levels, and the energy between the polarities, which then sets the binding energy of the one with the smaller gap. The structures keep the usual settings. The FFT grids are set by hand, so that compared runs share them, and VASP warns wherever one is under its accurate size.", "definitions": "The binding energy is against the layers alone on the same lattice, per area of one interface, and a spacing is between the facing planes of atoms. The potential's step is the electrostatic potential in the vacuum above less that below, and so is positive where the dipole points up. An electron's vacuum level is that much higher below than above. The polarisation is the dipole per area, which is ε₀ times the step. The moved electrons are those that cross the middle of a gap as the layers are put together. A layer's edge is its highest filled or lowest empty state that lies mostly on its atoms, and is null if under 70% of that state does, if it may be a nearly free state, if the filled and empty bands cross, or if none was among the calculated bands.", "known_errors": ["These junctions weren't checked against measurements. The polar layer's strain moves its band edges, and a real junction would have a moiré in its place.", "These methods' gaps, HSE06's included, are usually under a free layer's quasiparticle gap, so they can close the gap, and move charge across it, where a real junction wouldn't."], "doubts": ["Some of these results are doubtful; see the notes after them."], "layers_from_the_bottom": [{"layer": "α-In₂Se₃-type Ga₂Te₃", "structure": "of α-In₂Se₃'s type", "r²SCAN+rVV10": {"own_lattice_constant_A": 4.093, "strain_percent": -0.24, "size_of_its_own_step_V": 0.884}}, {"layer": "H-MoTe₂", "structure": "trigonal prismatic (H)", "r²SCAN+rVV10": {"own_lattice_constant_A": 3.536, "strain_percent": 0.0, "size_of_its_own_step_V": 0.0}}], "polarities": {"its dipole towards the semiconductor, which lies on its fourfold side": {"spacing_A": {"r²SCAN+rVV10": 3.87}, "potential's_step_V": {"r²SCAN+rVV10": 0.827, "HSE06-D3(BJ)": 0.881}, "electrons_moved_up_to_the_semiconductor_1e12_per_cm2": {"r²SCAN+rVV10": [1.04]}, "gap_eV": {"r²SCAN+rVV10": 0.38, "HSE06": 0.712}, "valence_and_conduction_edges_against_the_vacuum_above_eV": {"r²SCAN+rVV10": [-4.529, -4.149], "HSE06": [-4.649, -3.937]}, "their_places_in_the_common_cell's_folded_zone": {"r²SCAN+rVV10": ["0.47 of the way from Γ to K, with 100% and 0% on the layers from the bottom", "M, with 97% and 3% on the layers from the bottom"], "HSE06": ["0.47 of the way from Γ to K, with 100% and 0% on the layers from the bottom", "M, with 97% and 3% on the layers from the bottom"]}, "alignment": {"r²SCAN+rVV10": "straddling, with the valence edge on the polar layer and the conduction edge on the polar layer", "HSE06": "straddling, with the valence edge on the polar layer and the conduction edge on the polar layer"}, "semiconductor's_valence_and_conduction_edges_over_the_polar_layer's_eV": {"r²SCAN+rVV10": [-0.548, 0.258], "HSE06": [-0.564, 0.248]}, "semiconductor's_edges_against_the_vacuum_below_the_polar_layer_eV": {"r²SCAN+rVV10": [-5.905, -4.718], "HSE06": [-6.094, -4.57]}}, "its dipole away from the semiconductor, which lies on its sixfold side": {"spacing_A": {"r²SCAN+rVV10": 3.79}, "potential's_step_V": {"r²SCAN+rVV10": -0.788, "HSE06-D3(BJ)": -0.836}, "electrons_moved_up_to_the_semiconductor_1e12_per_cm2": {"r²SCAN+rVV10": [-2.42]}, "gap_eV": {"r²SCAN+rVV10": 0.173, "HSE06": 0.448}, "valence_and_conduction_edges_against_the_vacuum_above_eV": {"r²SCAN+rVV10": [-5.084, -4.911], "HSE06": [-5.216, -4.768]}, "their_places_in_the_common_cell's_folded_zone": {"r²SCAN+rVV10": ["K, with 1% and 99% on the layers from the bottom", "M, with 96% and 4% on the layers from the bottom"], "HSE06": ["K, with 1% and 99% on the layers from the bottom", "M, with 97% and 3% on the layers from the bottom"]}, "alignment": {"r²SCAN+rVV10": "staggered, with the valence edge on the semiconductor and the conduction edge on the polar layer", "HSE06": "staggered, with the valence edge on the semiconductor and the conduction edge on the polar layer"}, "semiconductor's_valence_and_conduction_edges_over_the_polar_layer's_eV": {"r²SCAN+rVV10": [0.197, 1.03], "HSE06": [0.259, 1.085]}, "semiconductor's_edges_against_the_vacuum_below_the_polar_layer_eV": {"r²SCAN+rVV10": [-4.297, -3.094], "HSE06": [-4.38, -2.847]}}}, "changes_as_the_dipole_turns_towards_the_semiconductor": {"energy_meV_per_A2": {"r²SCAN+rVV10": 1.26, "HSE06-D3(BJ)": 2.07}, "methods_agree_on_the_lower_polarity": "yes", "potential's_step_V": {"r²SCAN+rVV10": 1.615, "HSE06-D3(BJ)": 1.717}, "mean_electrostatic_potential_at_the_semiconductor's_atoms_over_the_polar_layer's_V": {"r²SCAN+rVV10": 0.741, "HSE06": 0.814}, "semiconductor's_valence_edge_over_the_polar_layer's_eV": {"r²SCAN+rVV10": -0.746, "HSE06": -0.823, "methods_agree_on_the_sign": "yes"}, "semiconductor's_conduction_edge_over_the_polar_layer's_eV": {"r²SCAN+rVV10": -0.772, "HSE06": -0.837, "methods_agree_on_the_sign": "yes"}}, "r²SCAN+rVV10_structure_with_the_dipole_towards_the_semiconductor": {"cell_A": [[6.1249, -3.5362, 0.0], [6.1249, 3.5362, 0.0], [0.0, 0.0, 28.0]], "fractional_positions": {"Te": "0.6671 0.9996 0.2434; 0.0000 0.0000 0.3545; 0.6643 0.0020 0.4897; 0.9996 0.3333 0.2434; 0.3333 0.3333 0.3536; 0.0020 0.3336 0.4897; 0.3333 0.6671 0.2434; 0.6667 0.6667 0.3544; 0.3336 0.6643 0.4897; 0.8353 0.8314 0.6283; 0.8342 0.8323 0.7567; 0.8314 0.3334 0.6283; 0.8323 0.3335 0.7567; 0.3334 0.8353 0.6283; 0.3335 0.8342 0.7567; 0.3333 0.3333 0.6279; 0.3333 0.3333 0.7567", "Ga": "0.3333 0.0001 0.2928; 0.0000 0.0000 0.4455; 0.6665 0.3333 0.2928; 0.3333 0.3333 0.4445; 0.0001 0.6665 0.2928; 0.6667 0.6667 0.4453", "Mo": "0.0000 0.0000 0.6926; 0.0004 0.4986 0.6925; 0.5010 0.0004 0.6925; 0.4986 0.5010 0.6925"}}, "notes_on_the_results": {"doubts": ["In rev-vdW-DF2 and optB86b-vdW the gap with the dipole towards the semiconductor is under 0.15 eV, or closed (bands that overlap can show as a negative gap, or as a small positive one). So small a gap is rough, since the k-mesh and the smearing can move it by a few hundredths of an eV or more.", "In rev-vdW-DF2 and optB86b-vdW the gap with the dipole away from the semiconductor is under 0.15 eV, or closed (bands that overlap can show as a negative gap, or as a small positive one). So small a gap is rough, since the k-mesh and the smearing can move it by a few hundredths of an eV or more.", "No result for rev-vdW-DF2, spin–orbit coupling: A gap is closed or nearly so, which needs a fine k-mesh. In this cell, spinors on that mesh would take too long."]}, "run_times": ["r²SCAN+rVV10 relaxation in VASP, 5 runs (3 to 5 atoms): 48 to 634 s each on 8 vCPUs (AMD EPYC, Intel Xeon).", "rev-vdW-DF2 relaxation in VASP, 3 runs (3 to 5 atoms): 74 to 265 s each on 8 vCPUs (AMD EPYC, Intel Xeon).", "rev-vdW-DF2 relaxation in VASP, 8 runs (27 atoms): 528 to 1,306 s each on 32 vCPUs (AMD EPYC, Intel Xeon).", "r²SCAN+rVV10 relaxation in VASP, 2 runs (27 atoms): 838 to 1,795 s each on 32 vCPUs (AMD EPYC, Intel Xeon).", "r²SCAN+rVV10 single point and bands in VASP, 3 runs (27 atoms): 1,115 to 1,768 s each on 32 vCPUs (AMD EPYC, Intel Xeon).", "r²SCAN+rVV10 single points in VASP (12 atoms): 828 s on 16 vCPUs (Intel Xeon).", "rev-vdW-DF2 single point and bands in VASP, 6 runs (27 atoms): 630 to 2,192 s each on 32 vCPUs (AMD EPYC).", "rev-vdW-DF2 single point and bands with spin–orbit coupling in VASP, 4 runs (27 atoms): 3,151 to 9,524 s each on 32 vCPUs (AMD EPYC).", "rev-vdW-DF2 single points in VASP (12 atoms): 398 s on 8 vCPUs (AMD EPYC).", "optB86b-vdW relaxation in VASP, 3 runs (3 to 5 atoms): 81 to 337 s each on 8 vCPUs (AMD EPYC).", "optB86b-vdW relaxation in VASP, 2 runs (27 atoms): 939 to 1,069 s each on 32 vCPUs (AMD EPYC).", "optB86b-vdW single point and bands in VASP, 4 runs (27 atoms): 826 to 2,122 s each on 32 vCPUs (AMD EPYC, Intel Xeon).", "optB86b-vdW single points in VASP (12 atoms): 483 s on 8 vCPUs (AMD EPYC).", "r²SCAN+rVV10 single points with spin in VASP, 2 runs (27 atoms): 3,581 to 4,817 s each on 32 vCPUs (Intel Xeon).", "r²SCAN+rVV10 single points of the layers, together and alone, in VASP, 2 runs (27 atoms): 703 to 966 s each on 32 vCPUs (AMD EPYC).", "HSE06-D3(BJ) single point in VASP, 2 runs (27 atoms): 1,487 to 7,250 s each on 32 vCPUs (AMD EPYC)."]}